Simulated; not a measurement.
{"formula": "K2SeS3", "space_group": "P2_1/c", "property": "Bader charges", "method": {"name": "r²SCAN+rVV10, with Bader's analysis of the density", "program": "our DFT code", "known_error": "In our tests on over 100 crystals, our DFT code's and VASP's mean charges of an element differed by 0.01 e in the median, and by about 0.3 e at most, in perchlorates, where our DFT code's match a calculation with all the electrons."}, "notes": ["Sites are numbered by element in the order of the structure's list, and are given only where an element's atoms differ by 0.05 e or more.", "A Bader charge is not an oxidation state: in a salt it's usually smaller, and in an alloy it also counts how the atoms share the space.", "Our own script averages the atoms' charges, and gives any maximum of the density on a bond between two like atoms of a non-metal or metalloid to those atoms.", "The remaining notes are on the crystal's structure and ground state.", "The gap in r²SCAN+rVV10 is typically 20 to 30% too narrow, by our tests."], "caution": "The crystal's structure or ground state is in some doubt; see the notes after the results.", "structure": {"cell": {"a": 6.298, "b": 9.095, "c": 14.215, "beta": 115.63}, "sites": [["K", "4e", 0.0155, 0.1008, 0.2512], ["K", "4e", 0.3425, 0.629, 0.5847], ["Se", "4e", 0.2731, 0.1917, 0.5785], ["S", "4e", 0.0567, 0.6474, 0.9114], ["S", "4e", 0.1809, 0.1656, 0.9402], ["S", "4e", 0.4764, 0.1659, 0.2131]], "relaxed_in": "r²SCAN+rVV10", "starting_structure": "a guess, made by putting other elements into another crystal's structure, and relaxing or resizing it with learned potentials"}, "values": {"mean_charges_e": {"K": 0.82, "Se": 0.61, "S": -0.75}, "charges_of_unlike_sites_e": {"S1": -0.71, "S2": -0.79, "S3": -0.76}, "mean_basin_volumes_Å3": {"K": 21.9, "Se": 24.3, "S": 37.2}}, "ground_state": {"method": "r²SCAN+rVV10", "program": "our DFT code", "energy_above_hull_meV_per_atom": 50, "magnetic_order": "none"}, "notes_on_the_results": {"notes": ["The basins leave out 2% of the cell, where the density is under 0.001 electrons per bohr³.", "The remaining notes are on the crystal's structure and ground state.", "The crystal's relaxation moved far from the starting structure."]}, "run_times": {"this_property": ["Our DFT code, r²SCAN+rVV10 single point with Bader charges (24 atoms, 48 k-points): 36 s on 16 vCPUs (Intel Xeon)."]}}